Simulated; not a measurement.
{"formula": "Sr3Pd20Ge6", "space_group": "Fm-3m", "property": "plasma frequency and Fermi velocity", "method": {"name": "r²SCAN", "program": "The DFT code and BoltzTraP2 26.3.1", "known_error": "In our tests on 28 metals, its plasma frequencies missed the measured ones by 13% in the median and were mostly too high, most of all in the magnets Fe and FeSn, at 1.7 and 2.6 times the measured."}, "notes": ["BoltzTraP2 interpolated the bands from 5456 irreducible k-points. The sums over the Fermi surface are at 300 K, without spin–orbit coupling. The plasma frequency is Drude's, unscreened. All electrons are taken to have one mean free path λ, which isn't calculated. Correlations that make electrons heavier are left out."], "values": {"plasma_frequency_eV": 3.1, "rms_fermi_velocity_1e5_m_per_s": 4.28, "resistivity_times_mean_free_path_1e-16_ohm_m2": 23.2}, "structure": {"cell": {"a": 12.544}, "sites": [["Sr", "4a", 0, 0, 0], ["Sr", "8c", 0.25, 0.25, 0.25], ["Pd", "32f", 0.3858, 0.3858, 0.3858], ["Pd", "48h", 0, 0.1745, 0.1745], ["Ge", "24e", 0.2674, 0, 0]], "relaxed_in": "r²SCAN", "starting_structure": "a guess, made by putting other elements into another crystal's structure, and relaxing or resizing it with learned potentials"}, "ground_state": {"method": "r²SCAN", "program": "dft", "energy_above_hull_meV_per_atom": 0, "magnetic_order": "none"}, "notes_on_the_results": {"notes": ["On their own k-mesh, these sums have 0.34 states per eV and atom at the Fermi level."]}, "run_times": {"this_property": ["r²SCAN single point with band energies, 32 runs (29 atoms, 5×5×5 k-mesh): from 24 s (bands at 22 k-points) to 6.0 min (bands at 420 k-points) on 16 vCPUs, summing to 1.7 h.", "BoltzTraP2, band interpolation and Boltzmann transport, 7 runs (29 atoms, 9 bands): from 3 s (16 irreducible k-points) to 99 s (2,024 irreducible k-points) on 4 vCPUs (AMD EPYC), summing to 2.2 min.", "BoltzTraP2, band interpolation and Boltzmann transport (29 atoms, 9 bands, 5,456 irreducible k-points): 6.0 min on 32 vCPUs (AMD EPYC).", "Together these used 30 vCPU-hours."]}}